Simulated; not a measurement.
{"material": "Pm-3n Nb₃Pt(100) on 4H SiC(11-20)", "family": "metals on semiconductors and insulators", "design": {"substrate": "SiC 4H", "film": "Nb3Pt", "fit": 1}, "method": "One abrupt interface between two stoichiometric slabs in vacuum, at 0 K, with the film strained to the substrate. Indices are on the axes of each space group's standard setting. Each crystal was relaxed beforehand in r²SCAN+rVV10 in VASP. The learned potential PET-MAD ranked its faces and endings, and with D3 chose the arrangement, and but for magnetic metals and some other magnets set the film's thinning and inner displacements and each slab's far face, which DFT holds as they are. r²SCAN+rVV10 in our DFT code (PAW, 480 eV, dipole correction) relaxed up to 6 Å on each side of the interface, and the same atoms of each slab alone, for up to three pairs of endings. The values are those of the pair with the highest work of separation less the cost of its two cuts, which is the potential's less what the bare slabs gain in DFT. Band edges are those of the unstrained bulk crystals in HSE06, plus any spin–orbit shift from r²SCAN in VASP, lined up by the atoms' potentials in each slab's middle, and followed to the interface along any field there.", "check_against_measurements": {"summary": "The barriers were compared with published measurements on 249 pairs, whatever face was measured and with a pair's two barriers related by its measured gap, and were 0.45 eV off for electrons and 0.53 for holes (root mean square), with the largest misses on wide gaps. Their differences between two substrates under one metal beat predicting none, though for electrons only narrowly without the gaps of over 5 eV, but those between two metals on one substrate didn't: they were 0.44 eV off against 0.38, though 70% of those measured at 0.2 eV or more had the right sign. The works were compared with those of 62 pairs, mostly from liquid drops on ceramics or glass and then raised by 28% (the median by which the solid metals' calculated surface energies exceed their liquids' measured surface tensions), and were 0.76 J/m² too high on average, most of all on nitrides, SiC and diamond, and their differences were worse than predicting none (1.04 against 0.54 J/m²). The dipole is unchecked. Where two metals' barriers were calculated to differ by 0.65 eV or more, the measured difference was typically a third of that, so a ranking of metals is the calculation's, and may not hold in real contacts. The 25 electron barriers that were calculated at 0.6 eV or less, with 1.5 eV or more for holes, were 0.5 eV too low on average. About a fifth of the library was added after this comparison: most of its magnets, ordered alloys and semimetals, every crystal of over 24 atoms, and those with Pr, Nd or a noble gas. Eleven electron barriers with those metals, seven of them Cr's, were then 0.77 eV off, or 0.43 without Cr on BN, which was 2.2 eV too low. Three more were stopped unfinished.", "properties": {"electron barrier": {"bar": "missed, with an error in a change of substrate of 0.63 eV, against a bar of 0.40 and 1.31 for predicting no change", "least_change_taken_as_resolved": "0.65 eV"}, "hole barrier": {"bar": "missed, with an error in a change of substrate of 0.80 eV, against a bar of 0.40 and 1.71 for predicting no change", "least_change_taken_as_resolved": "0.8 eV"}}, "failed": {"a barrier's change between two metals on one substrate": "an error of 0.44 eV, against a bar of 0.40 and 0.38 for predicting no change", "work of separation": "an error in a change of 1.04 J/m², against a bar of 0.45 and 0.54 for predicting no change"}}, "known_limit": "Against measurements of liquid metals on crystals with a gap, this method's works of separation did worse than predicting no change. They are those of ideal, clean faces, and can be many times the measured ones, above all on diamond, SiC and nitrides.", "warnings": ["Nothing tests how far the two crystals would react in time, or whether this interface could be grown. Other faces, endings or oxygen contents can give very different values."], "substrate": {"formula": "SiC", "space_group": "P6_3mc (4H)", "lattice_lengths_A": [3.074, 3.074, 10.063], "face": "(11-20)", "cells_in_the_ending": 1, "outer_planes_before_relaxing": "Si₄C₄, Si₄C₄ at 1.5 Å", "on_the_relaxed_bare_face": "each element's outermost atom lies at a depth of 0.0 Å for C and 0.2 Å for Si", "hse06_gap_eV": 3.14, "r2scan_rvv10_gap_without_spin_orbit_coupling_eV": 2.57, "spin_orbit_coupling_included": false, "bare_ionisation_energy_eV": 6.57, "bare_electron_affinity_eV": 3.43}, "film": {"formula": "Nb3Pt", "space_group": "Pm-3n", "lattice_lengths_A": [5.159, 5.159, 5.159], "face": "(100)", "cells_in_the_ending": 1, "outer_planes_before_relaxing": "Nb, Nb₂Pt at 1.3 Å, Nb at 2.6 Å", "on_the_relaxed_bare_face": "each element's outermost atom lies at a depth of 0.0 Å for Nb and 1.1 Å for Pt", "note": "The lattice lengths are the unstrained crystal's, and the bare levels the strained film's.", "bare_work_function_eV": 3.82}, "fit": "2 cells of Nb₃Pt(100) on 1 of SiC(11-20), with [010] along [1-100], in 53.6 Å² and 136 atoms; the film is strained by +3.2% and −2.5% in the plane and +0.0% along its normal", "values": {"electron_barrier_eV": 1.68, "hole_barrier_eV": 1.47, "work_of_separation_J_per_m2": 3.78, "shortest_distance_across_A": 2.03, "interface_dipole_eV": -1.28}, "standard_errors": {"work_of_separation_J_per_m2": 0.01, "electron_barrier_eV": 0.02, "hole_barrier_eV": 0.02, "interface_dipole_eV": 0.36, "shortest_distance_across_A": 0.05}, "definitions": {"electron_barrier_eV": "The substrate's conduction edge less the Fermi level.", "hole_barrier_eV": "The Fermi level less the substrate's valence edge.", "work_of_separation_J_per_m2": "The energy to part the interface into two relaxed slabs, with the film still strained.", "shortest_distance_across_A": "The shortest distance between an atom of the substrate and one of the film.", "interface_dipole_eV": "How far joining raises the film's levels against the substrate's, from where a common vacuum level puts them.", "standard_errors": "Rough allowances for tied endings, a field in a slab, charge in r²SCAN's bands or a semimetal's gap on the k-mesh. They aren't statistical, and leave out the method's own error."}, "search": ["the learned potential PET-MAD, with D3's dispersion, relaxed 32 placings of 2 pairs of endings, and has a work of separation of 4.02 J/m² for this one", "SiC ends, before relaxing and in one cell of its face, in Si₄C₄, Si₄C₄ at 1.5 Å", "Nb₃Pt ends, before relaxing and in one cell of its face, in Nb, Nb₂Pt at 1.3 Å, Nb at 2.6 Å"], "other_endings": ["in the same DFT with Nb₃Pt ending in Nb₂Pt, Nb at 1.3 Å, Nb₂Pt at 2.6 Å, which ranks 0.06 J/m² behind: electron barrier 1.65 eV, hole barrier 1.50 eV, dipole −0.56 eV and work of separation 3.76 J/m², with a bare work function of 4.52 eV for Nb₃Pt and Nb–C nearest across (its joined cell's furthest atom, of Pt, moved 0.38 Å)", "another pair of endings ties with the first, in this ranking or in the potential's alone, so its values could have come first"], "bonding": "shortest distance across 2.03 Å (Nb–C, the film's atom first); contacts within 1.17 times their covalent radii and 0.7 Å of both atoms' shortest: Nb–C 11.2 per nm² at 2.03–2.62 Å, Pt–Si 3.7 per nm² at 2.51 Å, Nb–Si 7.5 per nm² at 2.59–2.73 Å", "structure": {"cell_A": [[5.324, 0.0, 0.0], [0.0, 10.063, 0.0], [0.0, 0.0, 43.2]], "symbols": "Si Si Si Si C C C C Si Si Si Si C C C C Si Si Si Si C C C C Si Si Si Si C C C C Si Si Si Si C C C C Si Si Si Si C C C C Si Si Si Si C C C C Si Si Si Si C C C C Si Si Si Si C C C C Si Si Si Si C C C C Si Si Si Si C C C C Si Si Si Si C C C C Nb Nb Pt Nb Nb Nb Pt Nb Nb Nb Pt Nb Nb Nb Pt Nb Nb Nb Pt Nb Nb Nb Pt Nb Nb Nb Pt Nb Nb Nb Pt Nb Nb Nb Pt Nb Nb Nb Pt Nb", "substrate_atoms": 96, "positions_from_the_learned_potential_A": [[2.85, 0.12, 7.08], [2.47, 5.15, 7.08], [1.08, 2.62, 7.11], [4.24, 7.65, 7.11], [2.64, 1.85, 6.84], [2.68, 6.88, 6.84], [0.9, 4.35, 6.92], [4.42, 9.38, 6.92], [0.02, 10.05, 8.36], [5.3, 5.02, 8.35], [3.54, 2.51, 8.33], [1.78, 7.54, 8.33], [5.3, 1.87, 8.38], [0.02, 6.9, 8.38], [3.55, 4.39, 8.37], [1.77, 9.42, 8.37], [2.67, 10.06, 9.94], [2.65, 5.03, 9.94], [0.88, 2.52, 9.94], [4.44, 7.55, 9.94], [2.66, 1.89, 9.91], [2.66, 6.92, 9.91], [0.87, 4.41, 9.93], [4.45, 9.44, 9.93], [0.0, 10.06, 11.46], [5.32, 5.03, 11.46], [3.55, 2.51, 11.46], [1.78, 7.54, 11.46], [5.32, 1.88, 11.46], [0.0, 6.91, 11.46], [3.55, 4.41, 11.46], [1.78, 9.44, 11.46], [2.66, 10.06, 13.0], [2.66, 5.03, 13.0], [0.89, 2.52, 13.0], [4.44, 7.55, 13.0], [2.66, 1.88, 13.0], [2.66, 6.92, 13.0], [0.89, 4.41, 13.0], [4.44, 9.44, 13.0], [0.0, 10.06, 14.54], [0.0, 5.03, 14.54], [3.55, 2.52, 14.54], [1.77, 7.55, 14.54], [0.0, 1.88, 14.54], [0.0, 6.92, 14.54], [3.55, 4.41, 14.54], [1.77, 9.44, 14.54], [2.66, 10.06, 16.07], [2.66, 5.03, 16.07], [0.89, 2.52, 16.07], [4.44, 7.55, 16.07], [2.66, 1.88, 16.07], [2.66, 6.92, 16.07], [0.89, 4.41, 16.07], [4.44, 9.44, 16.07], [0.0, 10.06, 17.61], [0.0, 5.03, 17.61], [3.55, 2.52, 17.61], [1.77, 7.55, 17.61], [0.0, 1.88, 17.61], [0.0, 6.92, 17.61], [3.55, 4.41, 17.61], [1.77, 9.44, 17.61], [2.66, 0.0, 19.12], [2.66, 5.03, 19.12], [0.88, 2.51, 19.17], [4.44, 7.55, 19.17], [2.66, 1.88, 19.14], [2.66, 6.91, 19.14], [0.89, 4.41, 19.16], [4.44, 9.44, 19.16], [5.32, 10.06, 20.71], [0.0, 5.03, 20.71], [3.55, 2.51, 20.67], [1.78, 7.55, 20.67], [5.32, 1.89, 20.74], [0.0, 6.92, 20.73], [3.56, 4.4, 20.61], [1.77, 9.43, 20.61], [2.65, 10.06, 22.12], [2.67, 5.03, 22.11], [0.87, 2.52, 22.33], [4.45, 7.55, 22.33], [2.64, 1.85, 22.18], [2.69, 6.88, 22.18], [0.92, 4.41, 22.26], [4.4, 9.44, 22.26], [0.02, 0.01, 23.84], [5.31, 5.04, 23.84], [3.57, 2.48, 23.67], [1.75, 7.51, 23.67], [0.03, 1.88, 23.92], [5.29, 6.92, 23.92], [3.66, 4.32, 23.45], [1.67, 9.35, 23.45], [3.97, 1.99, 36.36], [1.37, 1.99, 36.36], [0.0, 9.53, 36.31], [2.67, 9.53, 35.36], [0.0, 0.73, 33.9], [0.0, 8.26, 33.9], [2.67, 1.98, 33.89], [2.67, 9.53, 32.7], [4.0, 1.98, 31.36], [1.34, 1.98, 31.36], [0.01, 9.52, 31.36], [2.66, 9.52, 30.17], [0.01, 0.73, 28.78], [5.28, 8.26, 28.78], [2.67, 1.98, 28.78], [2.6, 9.52, 27.65], [4.07, 2.0, 26.19], [1.38, 2.0, 25.94], [5.28, 9.55, 26.29], [2.71, 9.56, 25.19], [3.97, 7.02, 36.36], [1.37, 7.02, 36.36], [0.0, 4.5, 36.31], [2.67, 4.5, 35.36], [0.0, 5.77, 33.9], [0.0, 3.23, 33.9], [2.67, 7.01, 33.89], [2.67, 4.49, 32.7], [4.0, 7.01, 31.36], [1.34, 7.01, 31.36], [0.01, 4.49, 31.36], [2.67, 4.49, 30.17], [5.31, 5.76, 28.78], [0.05, 3.22, 28.78], [2.66, 7.01, 28.78], [2.73, 4.49, 27.65], [3.96, 7.03, 25.94], [1.27, 7.03, 26.2], [0.05, 4.52, 26.29], [2.62, 4.53, 25.19]], "relaxed_positions_A": [[2.85, 0.12, 7.08], [2.47, 5.15, 7.08], [1.08, 2.62, 7.11], [4.24, 7.65, 7.11], [2.64, 1.85, 6.84], [2.68, 6.88, 6.84], [0.9, 4.35, 6.92], [4.42, 9.38, 6.92], [0.02, 10.05, 8.36], [5.3, 5.02, 8.35], [3.54, 2.51, 8.33], [1.78, 7.54, 8.33], [5.3, 1.87, 8.38], [0.02, 6.9, 8.38], [3.55, 4.39, 8.37], [1.77, 9.42, 8.37], [2.67, 10.06, 9.94], [2.65, 5.03, 9.94], [0.88, 2.52, 9.94], [4.44, 7.55, 9.94], [2.66, 1.89, 9.91], [2.66, 6.92, 9.91], [0.87, 4.41, 9.93], [4.45, 9.44, 9.93], [0.0, 10.06, 11.46], [5.32, 5.03, 11.46], [3.55, 2.51, 11.46], [1.78, 7.54, 11.46], [5.32, 1.88, 11.46], [0.0, 6.91, 11.46], [3.55, 4.41, 11.46], [1.78, 9.44, 11.46], [2.66, 10.06, 13.0], [2.66, 5.03, 13.0], [0.89, 2.52, 13.0], [4.44, 7.55, 13.0], [2.66, 1.88, 13.0], [2.66, 6.92, 13.0], [0.89, 4.41, 13.0], [4.44, 9.44, 13.0], [0.0, 10.06, 14.54], [0.0, 5.03, 14.54], [3.55, 2.52, 14.54], [1.77, 7.55, 14.54], [0.0, 1.88, 14.54], [0.0, 6.92, 14.54], [3.55, 4.41, 14.54], [1.77, 9.44, 14.54], [2.66, 10.06, 16.07], [2.66, 5.03, 16.07], [0.89, 2.52, 16.07], [4.44, 7.55, 16.07], [2.66, 1.88, 16.07], [2.66, 6.92, 16.07], [0.89, 4.41, 16.07], [4.44, 9.44, 16.07], [0.0, 10.06, 17.61], [0.0, 5.03, 17.61], [3.55, 2.52, 17.61], [1.77, 7.55, 17.61], [0.0, 1.88, 17.61], [0.0, 6.92, 17.61], [3.55, 4.41, 17.61], [1.77, 9.44, 17.61], [2.66, -0.0, 19.12], [2.66, 5.03, 19.12], [0.89, 2.51, 19.17], [4.44, 7.54, 19.17], [2.66, 1.88, 19.14], [2.66, 6.91, 19.14], [0.89, 4.41, 19.17], [4.44, 9.44, 19.17], [5.32, 10.06, 20.72], [0.0, 5.03, 20.72], [3.55, 2.52, 20.67], [1.77, 7.55, 20.67], [5.33, 1.89, 20.74], [-0.0, 6.92, 20.74], [3.56, 4.4, 20.62], [1.76, 9.43, 20.62], [2.65, 10.06, 22.12], [2.68, 5.02, 22.12], [0.88, 2.52, 22.33], [4.44, 7.55, 22.33], [2.64, 1.85, 22.19], [2.68, 6.88, 22.19], [0.92, 4.41, 22.28], [4.4, 9.44, 22.28], [0.01, 0.02, 23.88], [5.31, 5.05, 23.88], [3.58, 2.48, 23.67], [1.74, 7.51, 23.67], [0.05, 1.88, 23.93], [5.27, 6.91, 23.93], [3.67, 4.32, 23.46], [1.65, 9.35, 23.46], [3.97, 1.99, 36.4], [1.36, 1.99, 36.4], [-0.0, 9.53, 36.35], [2.66, 9.54, 35.4], [-0.0, 0.74, 33.94], [-0.0, 8.27, 33.94], [2.66, 1.99, 33.93], [2.66, 9.53, 32.74], [3.99, 1.98, 31.4], [1.33, 1.98, 31.4], [0.0, 9.53, 31.4], [2.67, 9.52, 30.17], [-0.01, 0.73, 28.82], [5.3, 8.27, 28.8], [2.66, 1.98, 28.81], [2.6, 9.54, 27.65], [4.05, 2.01, 26.18], [1.36, 1.98, 25.98], [5.29, 9.54, 26.33], [2.72, 9.56, 25.17], [3.97, 7.02, 36.4], [1.36, 7.02, 36.4], [-0.0, 4.5, 36.35], [2.66, 4.51, 35.4], [-0.0, 5.77, 33.94], [-0.0, 3.24, 33.94], [2.66, 7.02, 33.93], [2.66, 4.5, 32.74], [3.99, 7.01, 31.4], [1.33, 7.01, 31.4], [0.0, 4.5, 31.4], [2.66, 4.49, 30.17], [5.33, 5.77, 28.82], [0.03, 3.24, 28.8], [2.67, 7.01, 28.81], [2.72, 4.51, 27.65], [3.97, 7.01, 25.98], [1.28, 7.04, 26.18], [0.04, 4.51, 26.33], [2.6, 4.53, 25.17]], "largest_force_eV_per_A": 0.031}, "run_times": ["structure search with the learned potential PET-MAD and D3 (136 atoms): 497 s on 16 vCPUs (AMD EPYC).", "r²SCAN+rVV10 potentials and edges of a bulk crystal in our DFT code (8 atoms): 9 s on 16 vCPUs (AMD EPYC).", "HSE06 band edges of a bulk crystal in our DFT code (8 atoms): 6 s on 16 vCPUs (AMD EPYC).", "r²SCAN+rVV10 relaxation of a slab in our DFT code, 5 runs (40 to 136 atoms): 76 to 584 s each on 16 vCPUs (AMD EPYC).", "r²SCAN+rVV10 single point of a slab in our DFT code, 5 runs (40 to 136 atoms): 52 to 345 s each on 16 vCPUs (AMD EPYC, Intel Xeon)."]}